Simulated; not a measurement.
{"property": "segregation of a dopant, solute or vacancy to a planar fault", "host": "CdSe", "host_structure": "wurtzite", "fault": "I2 stacking fault on (0 0 0 1)", "guest": "Cl on a site of Se, at a charge of +1", "series": ["Guests on sites of Se at the I2 stacking fault on (0 0 0 1) in wurtzite CdSe"], "definition": "A segregation energy is that of the cell with the guest at a site, less that with it at the reference, 13.7 Å from the fault's middle. A negative one means that the fault binds the guest. The cell has a uniform background of opposite charge, and no free carriers. The record is for this charge alone, which needn't be the stable one. The fault is polar: in r²SCAN an electron's potential energy steps by −0.051 eV across it, as the height rises towards the cation face. So a positive guest lies 0.051 eV higher anywhere above the fault, until free carriers screen the step. Its energies are shifted to count from the crystal on the other side, with the repeated cell's own field taken out. Every method takes r²SCAN's step, so they agree more than they otherwise would. ", "method": "r²SCAN in VASP 6.6.1, with plane waves and PAW, in a fixed periodic cell of 192 sites, in which the faults lie 28 Å apart and the guest 15.1 Å from its images. The learned potential PET-MAD, which knows no charge, relaxed 20 starts, with the guest or its neighbours pushed off each site. r²SCAN relaxed every atom, from each ideal site, shaken and without symmetry. It took the PAW files Se, Cd and Cl, and our own optimiser moved the atoms. Any Bader charges are critic2's, on VASP's grid, and any moments are within the PAW spheres. The plane waves had a cutoff of 350 eV, with Gaussian smearing of 0.01 eV, and energies are taken to zero width. The k-mesh was 2×2×1, shifted off Γ. Each final structure was run with and without spin, unless it had closed shells and a gap of over 0.4 eV, and the lower state kept. HSE06 and PBEsol repeated the main sites as single points on r²SCAN's structures, at 350 and 350 eV. The structures were scaled by 0.992 for PBEsol, which brings the pure host to that functional's own volume. HSE06 began from r²SCAN's spin, at the one k-point (¼, ¼, ¼) and with a coarser grid for the orbitals, and its energies add r²SCAN's change from those to its own mesh and grid. There is no spin–orbit coupling, and no vibration or temperature. Neighbours are listed out to 3.24 Å, or to 1.22 times the nearest one's distance if that is more. The clean fault's and the perfect crystal's values are from smaller cells, with their own meshes and cutoffs. VASP's warning BRMIX is harmless where it comes from starting a charged cell with neutral atoms' densities.", "known_errors": "No segregation energy has been checked against a measurement. Wider or longer cells moved ten guests' energies by 0.003 eV (3%) on average, and at most by 0.019. A search with about three times the starts, and harder shakes, changed one of 32 cases drawn at random by over 0.01 eV: an interstitial H, by 0.08. None of those guests had a lone pair. Any checks and tests that are quoted were made in another program, our DFT code, on like cells. On 33 cases in semiconductors, the two programs' segregation energies differed on average by 0.005 eV (2%) in r²SCAN and 0.004 (2%) in HSE06, and at most by 0.04 of 1.5 eV.", "segregation_energy_on_the_site_nearest_the_fault's_middle_eV": {"r2SCAN": 0.031, "HSE06": 0.027, "PBEsol": 0.032}, "agreement": "The methods agree on the sign. They span 0.005, or 17% of their mean size.", "lowest_site_near_the_fault": {"height_ang": -3.98, "segregation_energy_eV": {"r2SCAN": 0.003, "HSE06": -0.003, "PBEsol": 0.003}}, "sites": [{"height_ang": -0.44, "segregation_energy_eV": {"r2SCAN": 0.031, "HSE06": 0.027, "PBEsol": 0.032}, "r2SCAN": {"without_the_guest": {"stacking": "cubic", "neighbours_ang": "4 Cd at 2.660"}, "neighbours_ang": "1 Cd at 2.827, 2 Cd at 2.833, 1 Cd at 2.862", "move_off_the_site_ang": 0.01, "bader_charge_e": -0.7, "gap_on_a_mesh_that_misses_the_band_edges_eV": 1.63}}, {"height_ang": 3.1, "segregation_energy_eV": {"r2SCAN": 0.055, "HSE06": 0.054, "PBEsol": 0.054}, "r2SCAN": {"without_the_guest": {"stacking": "cubic", "neighbours_ang": "4 Cd at 2.662"}, "neighbours_ang": "1 Cd at 2.831, 3 Cd at 2.840", "move_off_the_site_ang": 0.01, "bader_charge_e": -0.7, "gap_on_a_mesh_that_misses_the_band_edges_eV": 1.62}}, {"height_ang": -3.98, "segregation_energy_eV": {"r2SCAN": 0.003, "HSE06": -0.003, "PBEsol": 0.003}, "r2SCAN": {"without_the_guest": {"stacking": "hexagonal", "neighbours_ang": "3 Cd at 2.658, 1 Cd at 2.664"}, "neighbours_ang": "2 Cd at 2.826, 1 Cd at 2.831, 1 Cd at 2.849", "move_off_the_site_ang": 0.01, "bader_charge_e": -0.7, "gap_on_a_mesh_that_misses_the_band_edges_eV": 1.65}}, {"height_ang": -11.07, "segregation_energy_eV": {"r2SCAN": 0.0}, "r2SCAN": {"without_the_guest": {"stacking": "hexagonal", "neighbours_ang": "4 Cd at 2.661"}, "neighbours_ang": "3 Cd at 2.830, 1 Cd at 2.852", "move_off_the_site_ang": 0.01, "bader_charge_e": -0.7, "gap_on_a_mesh_that_misses_the_band_edges_eV": 1.69}}, {"height_ang": 13.74, "role": "the reference", "stands_at_eV": 0.051, "r2SCAN": {"without_the_guest": {"stacking": "hexagonal", "neighbours_ang": "4 Cd at 2.661"}, "neighbours_ang": "3 Cd at 2.830, 1 Cd at 2.850", "move_off_the_site_ang": 0.01, "bader_charge_e": -0.7, "gap_on_a_mesh_that_misses_the_band_edges_eV": 1.67}}], "clean_fault_r2SCAN": {"energy_mJ_per_m2": 1.7, "expansion_along_the_normal_ang": 0.0, "volume_for_each_site_ang3": 29.0}, "perfect_crystal_r2SCAN": {"space_group": "P6_3mc (186)", "unstrained_cell_to_which_the_indices_refer": {"a_ang": 4.347, "b_ang": 4.347, "c_ang": 7.089, "alpha": 90.0, "beta": 90.0, "gamma": 120.0}, "bulk_modulus_at_fixed_shape_and_sites_GPa": 52, "unstrained_gap_on_its_own_denser_mesh_eV": 1.08}, "structures_r2SCAN": {"about": "The atoms are those nearest the guest, in Å from it, with z along the fault's normal.", "cell_ang": [[13.04, -7.529, 0.0], [0.0, 15.057, 0.0], [-2.173, -1.255, 28.355]], "at_a_height_of_-0.44_ang": ["Cl 0.000 0.000 0.000", "Cd 0.003 -2.667 0.937", "Cd 2.315 1.334 0.940", "Cd -2.314 1.336 0.941", "Cd -0.001 -0.004 -2.862", "Se 0.001 2.526 -3.520", "Se -2.148 1.238 3.552", "Se 0.002 -2.485 3.549", "Se 2.153 1.239 3.551", "Se -2.191 -1.269 -3.520", "Se 2.191 -1.267 -3.521", "Se -4.336 -0.028 -0.018", "Se -2.187 -3.745 -0.018", "Se -2.145 3.769 -0.018", "Se 2.150 3.768 -0.018", "Se 4.340 -0.027 -0.018", "Se 2.192 -3.746 -0.019"], "at_the_reference": ["Cl 0.000 0.000 0.000", "Cd 2.316 -1.335 0.924", "Cd -2.316 -1.338 0.925", "Cd 0.002 2.677 0.925", "Cd 0.001 0.000 -2.850", "Se 2.162 -1.248 3.540", "Se -2.163 -1.248 3.541", "Se 0.000 2.498 3.541", "Se -2.189 -1.264 -3.521", "Se 2.192 -1.263 -3.521", "Se 0.003 2.529 -3.521", "Se -2.141 -3.773 -0.027", "Se 2.143 -3.772 -0.028", "Se -4.337 0.032 -0.027", "Se -2.195 3.742 -0.028", "Se 2.198 3.743 -0.028", "Se 4.340 0.032 -0.028", "Cd 0.000 0.001 4.460"]}, "run_times": ["r²SCAN relaxation of the perfect crystal, in VASP (4 atoms): 225 s on 16 vCPUs (AMD EPYC).", "r²SCAN relaxation of a fault, with single points of it and of the perfect crystal, in VASP, 2 runs (16 to 28 atoms): 248 to 739 s each on 32 vCPUs (AMD EPYC).", "a search of a guest's sites and forms on the learned potential PET-MAD (192 atoms): 50 s on 16 vCPUs (Intel Xeon).", "r²SCAN runs of the wide cell without a guest, in VASP, 2 runs (192 atoms): 1,791 to 6,526 s each on 32 vCPUs (AMD EPYC).", "r²SCAN relaxation and single point of a guest at one site, in VASP, 5 runs (192 atoms): 4,239 to 10,091 s each on 32 vCPUs (AMD EPYC, Intel Xeon).", "HSE06 single points on r²SCAN's structures, in VASP, 4 runs (192 atoms): 6,463 to 10,626 s each on 32 vCPUs (AMD EPYC, Intel Xeon).", "PBEsol search for the perfect crystal's volume, in VASP (4 atoms): 29 s on 16 vCPUs (Intel Xeon).", "PBEsol single points on r²SCAN's structures, in VASP, 4 runs (192 atoms): 753 to 1,097 s each on 32 vCPUs (AMD EPYC, Intel Xeon)."]}